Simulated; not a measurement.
{"series": "Thermal ALD from Ru(chd)(CO)3 and AlH(CH3)2", "what_changes": "the film or its face", "about": "These values are gathered from the members' own records, and the series may have further members that aren't given here. A pair of members is compared in the methods that have both. The methods disagree on it if two put it in opposite orders, each by more than any stated margin, and it's otherwise too close to tell if one is within that margin. Signs are counted likewise. A percentage is null where the mean size is within the margin. Agreement between methods doesn't show that they're right.", "quantities": [{"quantity": "the lowest temperature at which the precursor by itself goes on depositing its metal, or a carbide, nitride, oxide or phosphide of it, in K", "methods_and_checks": ["Our own mean-field simulations of thermal ALD on one face of the film, every 25 °C from 50 to 650 °C, with rate constants from plane-wave DFT: rev-vdW-DF2's structures and vibrations, and each functional's single points. Doses are 10 Pa of the precursor for 2 s and 100 Pa of each co-reactant for 10 s. optB88-vdW is close kin to rev-vdW-DF2, and RPBE has no dispersion, which can give a molecule a false barrier to landing. The model has only the film's own surface and buries free carbon only where a quantity says so, so it can miss the decomposition that ends a real window. It assumes that by-products never return, so that an uphill cycle can run, that a dose of Si or B limits itself, and that just one layer of a compound film can react in a cycle, and mixes freely. It also assumes that H and a co-reactant's own species don't crowd the precursor's, though in DFT's layers they do. Many windows rest on that, so a note gives rev-vdW-DF2's value with shared crowding where it differs. Each cycle has its own list of steps, whose choice can change a carbon-bearing precursor's growth hundreds of times, and decide whether there is any. A full layer can jam, since a step's products need their whole size in it, which can give a false lack of growth. Growth can be very sensitive to those sizes: making one residue 7% smaller cut one cycle's a hundredfold, and giving fragments that differ only in H their own sizes, in place of one, moved some onsets by over 200 K, in several functionals alike. Growth counts as the film's where it's near its composition, the precursor doesn't go on depositing with its residues, and no one foreign solid stays favoured, with over one atom a nm² of its foreign elements on the face, through all the doses (in unlimited growth, the precursor's) of the last cycle, or of most of the last ones where they swing. One usually is after some dose, so a real film may be impure. Growth doesn't count as self-limited where a longer dose of the precursor, or of a co-reactant with Al or Zn, was found to raise the deposit steeply, to several layers. All four functionals put every checked deposition from a halide, a carbonyl or RuO4 too far uphill, by about half of its enthalpy's mean size, so a lack of growth, or etching, may be false even where they agree. This model missed our pass mark against published processes (70% of each outcome right, and temperatures within 50 K, better than guessing their median and 75% in order). So did an earlier version, whose cases guided its changes. It ran at its own doses, on flat faces, and is fitted to no case, but wasn't built blind to any. Growth counted, self-limited or not, at any temperature that the paper tried, unless one foreign solid stayed favoured. The figures are rev-vdW-DF2's. Its new cases are too few for a pass. Of 6 processes that grew the metal, it grew it in 3, but all of those are just old cases with one more dose. In 6 that grew an oxide or a nitride, it grew no metal, but nothing else either. For 7 precursors, its temperatures of decomposition were a mean 219 K from the published ones (42% of the absolute temperature; +162 K with its sign), or 120 K (23%; +40 K) if their carbon can become graphite, against 85 K for guessing their median. Many of the published ones are only upper bounds, and one is disputed. On the old cases, which are no test of the changes, it grew the metal in 19 of the 24 that did (RPBE in 4, and rev-vdW-DF2 in 2 if every adsorbate crowds every other), and wrongly in 3 of the 11 that didn't. It was off by 78 K (16%; +58 K) in 18 lowest reported temperatures of growth, against 47 K for guessing, and by 267 K (50%; +255 K) in 8 of decomposition, or 126 K (24%; +37 K) with graphite, against 86 K. Temperatures outside 50 to 650 °C count as those ends, and without graphite 9 of the 15 precursors didn't decompose below 650 °C. Most of the processes that grew the metal burn the ligands of Ru, Rh or Ir, and none confirms the model's growth from a chloride, or of a silicide or an aluminide. The model also missed our pass mark on published processes for Co, Cu, Ni, Pt, W and four nitrides, with no silicide or aluminide among them. They were listed beforehand, but the model was then changed after runs on closely related cycles, and a few weren't calculated. In rev-vdW-DF2 it grew the metal in 13 of 15 that did (7 if every adsorbate crowds every other, and 4 in RPBE), though two of those were only a Cu precursor's own decomposition. The count stayed at 13 until more of nitrogen's steps were added, which made it 14, but that came after these results had been seen, so the gain is no test. It grew the metal in just 2 of 12 more that had been set aside as poorer tests. It grew a conducting nitride in 2 of 10 that did, and only from 450 °C. Of 28 that gave an oxide, another nitride or nothing, it wrongly grew the conductor in 11 (4 with that crowding), and nothing in 14. With O₂ or O₃ as the only co-reactant, all 12 processes of Co, Cu, Ni and W really gave oxides, but it gave the metal in 7. It was off by a mean 122 K (23% of the absolute temperature; +89 K with its sign) in 11 lowest reported temperatures of growth, most of all on the nitrides, against 79 K for guessing their median. In 11 temperatures of decomposition, many only bounds and none on Cu or Ni, it was off by 264 K (51%; +264 K), or 135 K (26%; +84 K) with graphite, against 66 K. Those figures count as 650 °C the 2 that didn't grow below that, and the 7 that didn't decompose (1 with graphite)."], "members": [{"member": "RuAl(100)", "note": "No temperature can be given in RPBE. Any metal from the precursor by itself grows at this compound face's rates, though it would soon cover the face, so such growth may be false. The precursor's carbon has no sink in the model's main runs, so any that stays shuts the face, and limits the growth by assumption. A lack of deposition by the precursor alone, or a window's upper end, is therefore no sign that it's stable. In the other limit, if its carbon can also become graphite with no barrier, which may be too easy, the precursor alone first goes on depositing at 425 °C in rev-vdW-DF2. Only bare C atoms and chains become graphite, so any other fragments can jam the face, and delay that by over 100 K.", "rev-vdW-DF2": 698.0, "r²SCAN+rVV10": 773.0, "optB88-vdW": 698.0}, {"member": "RuAl(110)", "note": "Any metal from the precursor by itself grows at this compound face's rates, though it would soon cover the face, so such growth may be false. The precursor's carbon has no sink in the model's main runs, so any that stays shuts the face, and limits the growth by assumption. A lack of deposition by the precursor alone, or a window's upper end, is therefore no sign that it's stable. In the other limit, if its carbon can also become graphite with no barrier, which may be too easy, the precursor alone first goes on depositing at 175 °C in rev-vdW-DF2. Only bare C atoms and chains become graphite, so any other fragments can jam the face, and delay that by over 100 K.", "rev-vdW-DF2": 473.0, "r²SCAN+rVV10": 498.0, "optB88-vdW": 423.0, "RPBE": 448.0}], "agreement": {"margin": 25.0, "all methods but RPBE": {"on_each_member's_sign": {"agree": 2, "disagree": 0}, "on_each_pair's_order": {"agree": 1, "disagree": 0}}, "all methods": {"on_each_member's_sign": {"agree": 2, "disagree": 0}, "on_each_pair's_order": {"agree": 1, "disagree": 0}}, "r²SCAN+rVV10 against rev-vdW-DF2": {"on_each_member's_sign": {"agree": 2, "disagree": 0}, "on_each_pair's_order": {"agree": 1, "disagree": 0}, "mean_difference": 50.0, "mean_absolute_difference_as_percent_of_the_mean_size": 8.5, "mean_absolute_difference_in_changes_between_members_as_percent_of_their_mean_size": 22.2}, "optB88-vdW against rev-vdW-DF2": {"on_each_member's_sign": {"agree": 2, "disagree": 0}, "on_each_pair's_order": {"agree": 1, "disagree": 0}, "mean_difference": -25.0, "mean_absolute_difference_as_percent_of_the_mean_size": 4.3, "mean_absolute_difference_in_changes_between_members_as_percent_of_their_mean_size": 22.2}}}, {"quantity": "the lowest temperature at which the precursor by itself goes on depositing if its carbon can also become graphite with no barrier, in K", "methods_and_checks": ["Our own mean-field simulations of thermal ALD on one face of the film, every 25 °C from 50 to 650 °C, with rate constants from plane-wave DFT: rev-vdW-DF2's structures and vibrations, and each functional's single points. Doses are 10 Pa of the precursor for 2 s and 100 Pa of each co-reactant for 10 s. optB88-vdW is close kin to rev-vdW-DF2, and RPBE has no dispersion, which can give a molecule a false barrier to landing. The model has only the film's own surface and buries free carbon only where a quantity says so, so it can miss the decomposition that ends a real window. It assumes that by-products never return, so that an uphill cycle can run, that a dose of Si or B limits itself, and that just one layer of a compound film can react in a cycle, and mixes freely. It also assumes that H and a co-reactant's own species don't crowd the precursor's, though in DFT's layers they do. Many windows rest on that, so a note gives rev-vdW-DF2's value with shared crowding where it differs. Each cycle has its own list of steps, whose choice can change a carbon-bearing precursor's growth hundreds of times, and decide whether there is any. A full layer can jam, since a step's products need their whole size in it, which can give a false lack of growth. Growth can be very sensitive to those sizes: making one residue 7% smaller cut one cycle's a hundredfold, and giving fragments that differ only in H their own sizes, in place of one, moved some onsets by over 200 K, in several functionals alike. Growth counts as the film's where it's near its composition, the precursor doesn't go on depositing with its residues, and no one foreign solid stays favoured, with over one atom a nm² of its foreign elements on the face, through all the doses (in unlimited growth, the precursor's) of the last cycle, or of most of the last ones where they swing. One usually is after some dose, so a real film may be impure. Growth doesn't count as self-limited where a longer dose of the precursor, or of a co-reactant with Al or Zn, was found to raise the deposit steeply, to several layers. All four functionals put every checked deposition from a halide, a carbonyl or RuO4 too far uphill, by about half of its enthalpy's mean size, so a lack of growth, or etching, may be false even where they agree. This model missed our pass mark against published processes (70% of each outcome right, and temperatures within 50 K, better than guessing their median and 75% in order). So did an earlier version, whose cases guided its changes. It ran at its own doses, on flat faces, and is fitted to no case, but wasn't built blind to any. Growth counted, self-limited or not, at any temperature that the paper tried, unless one foreign solid stayed favoured. The figures are rev-vdW-DF2's. Its new cases are too few for a pass. Of 6 processes that grew the metal, it grew it in 3, but all of those are just old cases with one more dose. In 6 that grew an oxide or a nitride, it grew no metal, but nothing else either. For 7 precursors, its temperatures of decomposition were a mean 219 K from the published ones (42% of the absolute temperature; +162 K with its sign), or 120 K (23%; +40 K) if their carbon can become graphite, against 85 K for guessing their median. Many of the published ones are only upper bounds, and one is disputed. On the old cases, which are no test of the changes, it grew the metal in 19 of the 24 that did (RPBE in 4, and rev-vdW-DF2 in 2 if every adsorbate crowds every other), and wrongly in 3 of the 11 that didn't. It was off by 78 K (16%; +58 K) in 18 lowest reported temperatures of growth, against 47 K for guessing, and by 267 K (50%; +255 K) in 8 of decomposition, or 126 K (24%; +37 K) with graphite, against 86 K. Temperatures outside 50 to 650 °C count as those ends, and without graphite 9 of the 15 precursors didn't decompose below 650 °C. Most of the processes that grew the metal burn the ligands of Ru, Rh or Ir, and none confirms the model's growth from a chloride, or of a silicide or an aluminide. The model also missed our pass mark on published processes for Co, Cu, Ni, Pt, W and four nitrides, with no silicide or aluminide among them. They were listed beforehand, but the model was then changed after runs on closely related cycles, and a few weren't calculated. In rev-vdW-DF2 it grew the metal in 13 of 15 that did (7 if every adsorbate crowds every other, and 4 in RPBE), though two of those were only a Cu precursor's own decomposition. The count stayed at 13 until more of nitrogen's steps were added, which made it 14, but that came after these results had been seen, so the gain is no test. It grew the metal in just 2 of 12 more that had been set aside as poorer tests. It grew a conducting nitride in 2 of 10 that did, and only from 450 °C. Of 28 that gave an oxide, another nitride or nothing, it wrongly grew the conductor in 11 (4 with that crowding), and nothing in 14. With O₂ or O₃ as the only co-reactant, all 12 processes of Co, Cu, Ni and W really gave oxides, but it gave the metal in 7. It was off by a mean 122 K (23% of the absolute temperature; +89 K with its sign) in 11 lowest reported temperatures of growth, most of all on the nitrides, against 79 K for guessing their median. In 11 temperatures of decomposition, many only bounds and none on Cu or Ni, it was off by 264 K (51%; +264 K), or 135 K (26%; +84 K) with graphite, against 66 K. Those figures count as 650 °C the 2 that didn't grow below that, and the 7 that didn't decompose (1 with graphite)."], "members": [{"member": "RuAl(100)", "note": "No temperature can be given in RPBE. Any metal from the precursor by itself grows at this compound face's rates, though it would soon cover the face, so such growth may be false. The precursor's carbon has no sink in the model's main runs, so any that stays shuts the face, and limits the growth by assumption. A lack of deposition by the precursor alone, or a window's upper end, is therefore no sign that it's stable. In the other limit, if its carbon can also become graphite with no barrier, which may be too easy, the precursor alone first goes on depositing at 425 °C in rev-vdW-DF2. Only bare C atoms and chains become graphite, so any other fragments can jam the face, and delay that by over 100 K.", "rev-vdW-DF2": 698.0, "r²SCAN+rVV10": 773.0, "optB88-vdW": 698.0}, {"member": "RuAl(110)", "note": "Any metal from the precursor by itself grows at this compound face's rates, though it would soon cover the face, so such growth may be false. The precursor's carbon has no sink in the model's main runs, so any that stays shuts the face, and limits the growth by assumption. A lack of deposition by the precursor alone, or a window's upper end, is therefore no sign that it's stable. In the other limit, if its carbon can also become graphite with no barrier, which may be too easy, the precursor alone first goes on depositing at 175 °C in rev-vdW-DF2. Only bare C atoms and chains become graphite, so any other fragments can jam the face, and delay that by over 100 K.", "rev-vdW-DF2": 448.0, "r²SCAN+rVV10": 473.0, "optB88-vdW": 423.0, "RPBE": 448.0}], "agreement": {"margin": 25.0, "all methods but RPBE": {"on_each_member's_sign": {"agree": 2, "disagree": 0}, "on_each_pair's_order": {"agree": 1, "disagree": 0}}, "all methods": {"on_each_member's_sign": {"agree": 2, "disagree": 0}, "on_each_pair's_order": {"agree": 1, "disagree": 0}}, "r²SCAN+rVV10 against rev-vdW-DF2": {"on_each_member's_sign": {"agree": 2, "disagree": 0}, "on_each_pair's_order": {"agree": 1, "disagree": 0}, "mean_difference": 50.0, "mean_absolute_difference_as_percent_of_the_mean_size": 8.7, "mean_absolute_difference_in_changes_between_members_as_percent_of_their_mean_size": 20.0}, "optB88-vdW against rev-vdW-DF2": {"on_each_member's_sign": {"agree": 2, "disagree": 0}, "on_each_pair's_order": {"agree": 1, "disagree": 0}, "mean_difference": -12.5, "mean_absolute_difference_as_percent_of_the_mean_size": 2.2, "mean_absolute_difference_in_changes_between_members_as_percent_of_their_mean_size": 10.0}}}, {"quantity": "the width of the film's window of self-limited growth up to 400 °C, in K (25 for each temperature in it)", "methods_and_checks": ["Our own mean-field simulations of thermal ALD on one face of the film, every 25 °C from 50 to 650 °C, with rate constants from plane-wave DFT: rev-vdW-DF2's structures and vibrations, and each functional's single points. Doses are 10 Pa of the precursor for 2 s and 100 Pa of each co-reactant for 10 s. optB88-vdW is close kin to rev-vdW-DF2, and RPBE has no dispersion, which can give a molecule a false barrier to landing. The model has only the film's own surface and buries free carbon only where a quantity says so, so it can miss the decomposition that ends a real window. It assumes that by-products never return, so that an uphill cycle can run, that a dose of Si or B limits itself, and that just one layer of a compound film can react in a cycle, and mixes freely. It also assumes that H and a co-reactant's own species don't crowd the precursor's, though in DFT's layers they do. Many windows rest on that, so a note gives rev-vdW-DF2's value with shared crowding where it differs. Each cycle has its own list of steps, whose choice can change a carbon-bearing precursor's growth hundreds of times, and decide whether there is any. A full layer can jam, since a step's products need their whole size in it, which can give a false lack of growth. Growth can be very sensitive to those sizes: making one residue 7% smaller cut one cycle's a hundredfold, and giving fragments that differ only in H their own sizes, in place of one, moved some onsets by over 200 K, in several functionals alike. Growth counts as the film's where it's near its composition, the precursor doesn't go on depositing with its residues, and no one foreign solid stays favoured, with over one atom a nm² of its foreign elements on the face, through all the doses (in unlimited growth, the precursor's) of the last cycle, or of most of the last ones where they swing. One usually is after some dose, so a real film may be impure. Growth doesn't count as self-limited where a longer dose of the precursor, or of a co-reactant with Al or Zn, was found to raise the deposit steeply, to several layers. All four functionals put every checked deposition from a halide, a carbonyl or RuO4 too far uphill, by about half of its enthalpy's mean size, so a lack of growth, or etching, may be false even where they agree. This model missed our pass mark against published processes (70% of each outcome right, and temperatures within 50 K, better than guessing their median and 75% in order). So did an earlier version, whose cases guided its changes. It ran at its own doses, on flat faces, and is fitted to no case, but wasn't built blind to any. Growth counted, self-limited or not, at any temperature that the paper tried, unless one foreign solid stayed favoured. The figures are rev-vdW-DF2's. Its new cases are too few for a pass. Of 6 processes that grew the metal, it grew it in 3, but all of those are just old cases with one more dose. In 6 that grew an oxide or a nitride, it grew no metal, but nothing else either. For 7 precursors, its temperatures of decomposition were a mean 219 K from the published ones (42% of the absolute temperature; +162 K with its sign), or 120 K (23%; +40 K) if their carbon can become graphite, against 85 K for guessing their median. Many of the published ones are only upper bounds, and one is disputed. On the old cases, which are no test of the changes, it grew the metal in 19 of the 24 that did (RPBE in 4, and rev-vdW-DF2 in 2 if every adsorbate crowds every other), and wrongly in 3 of the 11 that didn't. It was off by 78 K (16%; +58 K) in 18 lowest reported temperatures of growth, against 47 K for guessing, and by 267 K (50%; +255 K) in 8 of decomposition, or 126 K (24%; +37 K) with graphite, against 86 K. Temperatures outside 50 to 650 °C count as those ends, and without graphite 9 of the 15 precursors didn't decompose below 650 °C. Most of the processes that grew the metal burn the ligands of Ru, Rh or Ir, and none confirms the model's growth from a chloride, or of a silicide or an aluminide. The model also missed our pass mark on published processes for Co, Cu, Ni, Pt, W and four nitrides, with no silicide or aluminide among them. They were listed beforehand, but the model was then changed after runs on closely related cycles, and a few weren't calculated. In rev-vdW-DF2 it grew the metal in 13 of 15 that did (7 if every adsorbate crowds every other, and 4 in RPBE), though two of those were only a Cu precursor's own decomposition. The count stayed at 13 until more of nitrogen's steps were added, which made it 14, but that came after these results had been seen, so the gain is no test. It grew the metal in just 2 of 12 more that had been set aside as poorer tests. It grew a conducting nitride in 2 of 10 that did, and only from 450 °C. Of 28 that gave an oxide, another nitride or nothing, it wrongly grew the conductor in 11 (4 with that crowding), and nothing in 14. With O₂ or O₃ as the only co-reactant, all 12 processes of Co, Cu, Ni and W really gave oxides, but it gave the metal in 7. It was off by a mean 122 K (23% of the absolute temperature; +89 K with its sign) in 11 lowest reported temperatures of growth, most of all on the nitrides, against 79 K for guessing their median. In 11 temperatures of decomposition, many only bounds and none on Cu or Ni, it was off by 264 K (51%; +264 K), or 135 K (26%; +84 K) with graphite, against 66 K. Those figures count as 650 °C the 2 that didn't grow below that, and the 7 that didn't decompose (1 with graphite)."], "members": [{"member": "RuAl(100)", "note": "Any metal from the precursor by itself grows at this compound face's rates, though it would soon cover the face, so such growth may be false. The precursor's carbon has no sink in the model's main runs, so any that stays shuts the face, and limits the growth by assumption. A lack of deposition by the precursor alone, or a window's upper end, is therefore no sign that it's stable. In the other limit, if its carbon can also become graphite with no barrier, which may be too easy, the precursor alone first goes on depositing at 425 °C in rev-vdW-DF2. Only bare C atoms and chains become graphite, so any other fragments can jam the face, and delay that by over 100 K. No calculated solid limits how fast AlH3 can leave, so that volatility is assumed.", "rev-vdW-DF2": 0.0, "r²SCAN+rVV10": 0.0, "optB88-vdW": 0.0, "RPBE": 0.0}, {"member": "RuAl(110)", "note": "Any metal from the precursor by itself grows at this compound face's rates, though it would soon cover the face, so such growth may be false. The precursor's carbon has no sink in the model's main runs, so any that stays shuts the face, and limits the growth by assumption. A lack of deposition by the precursor alone, or a window's upper end, is therefore no sign that it's stable. In the other limit, if its carbon can also become graphite with no barrier, which may be too easy, the precursor alone first goes on depositing at 175 °C in rev-vdW-DF2. Only bare C atoms and chains become graphite, so any other fragments can jam the face, and delay that by over 100 K.", "rev-vdW-DF2": 0.0, "r²SCAN+rVV10": 0.0, "optB88-vdW": 0.0, "RPBE": 0.0}], "agreement": {"margin": 25.0, "all methods but RPBE": {"on_each_member's_sign": {"agree": 0, "disagree": 0, "too_close_to_tell": 2}, "on_each_pair's_order": {"agree": 0, "disagree": 0, "too_close_to_tell": 1}}, "all methods": {"on_each_member's_sign": {"agree": 0, "disagree": 0, "too_close_to_tell": 2}, "on_each_pair's_order": {"agree": 0, "disagree": 0, "too_close_to_tell": 1}}, "r²SCAN+rVV10 against rev-vdW-DF2": {"on_each_member's_sign": {"agree": 0, "disagree": 0, "too_close_to_tell": 2}, "on_each_pair's_order": {"agree": 0, "disagree": 0, "too_close_to_tell": 1}, "mean_difference": 0.0, "mean_absolute_difference_as_percent_of_the_mean_size": null, "mean_absolute_difference_in_changes_between_members_as_percent_of_their_mean_size": null}, "optB88-vdW against rev-vdW-DF2": {"on_each_member's_sign": {"agree": 0, "disagree": 0, "too_close_to_tell": 2}, "on_each_pair's_order": {"agree": 0, "disagree": 0, "too_close_to_tell": 1}, "mean_difference": 0.0, "mean_absolute_difference_as_percent_of_the_mean_size": null, "mean_absolute_difference_in_changes_between_members_as_percent_of_their_mean_size": null}, "RPBE against rev-vdW-DF2": {"on_each_member's_sign": {"agree": 0, "disagree": 0, "too_close_to_tell": 2}, "on_each_pair's_order": {"agree": 0, "disagree": 0, "too_close_to_tell": 1}, "mean_difference": 0.0, "mean_absolute_difference_as_percent_of_the_mean_size": null, "mean_absolute_difference_in_changes_between_members_as_percent_of_their_mean_size": null}}}]}